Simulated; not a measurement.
{"series": "Au clusters on bare NiAl(110)", "what_changes": "the number of atoms", "about": "These values are gathered from the members' own records, and the series may have further members that aren't given here. A pair of members is compared in the methods that have both. The methods disagree on it if two put it in opposite orders, each by more than any stated margin, and it's otherwise too close to tell if one is within that margin. Signs are counted likewise. A percentage is null where the mean size is within the margin. Agreement between methods doesn't show that they're right.", "quantities": [{"quantity": "heaped less flat, for the whole cluster (positive if flat is lower), in eV", "methods_and_checks": ["Slab DFT in our DFT code, on the lowest flat and heaped clusters that a search with learned potentials and DFT found. Each semilocal method relaxed those, and any hybrid's or VASP's values are single points. A positive binding is a gain. One that breaks or much stretches a bond of the slab counts as reacted, and is used only where no other was found, or where most clusters react. A cluster is heaped if an atom sits on top of others, or stands over 1.2 Å above one and clearly further from the slab, so an upright one counts. Any other is called flat, and can be tilted, puckered or even three-dimensional. Either may be a saddle. This method missed our own marks against measurements. In r²SCAN+rVV10, dimers' binding on metals had a median error of 47% (0.09 eV; always guessing the measured median gives 34%), too strong in 6 of 14, with the right sign in 10 of 11 changes over 0.1 eV. Lone atoms' binding, nearly all on metals, had a median error of 26% (0.53 eV; always guessing the measured median gives 15%), too strong in 21 of 26, with the right sign in 48 of 62 changes over 0.1 eV. Whether the flat cluster of six is the lower gave the observed wetting in 50 of 59 pairs, and wrongly said 'wets' in 9 and 'does not wet' in 0, while guessing that metals alone are wetted gets 50. No nitride, silica or passivated face was among these. The search can miss a form's lowest cluster, and the slab, its mesh or a sheet's cell can be too small. A search of twice the effort from another seed, on 25 random pairs whose surface mostly stays intact, ended over 0.1 eV lower for 8 of 129 structures and as much higher for 1 (by at most 1.2 eV, or 11% of that one's binding against free atoms). It found 6 forms that the first hadn't, and missed 3. With a denser mesh (and a metal one layer thicker) or a wider sheet, the binding per atom of 12 clusters of four against free atoms moved by at most 0.09 eV (2%). Heaped less flat moved by at most 0.11 eV (10% of its mean size), but for one case whose new search missed the lowest heap, by 2.0 eV."], "members": [{"member": "2 atoms", "r²SCAN+rVV10": 1.72, "RPBE": 1.03}, {"member": "3 atoms", "r²SCAN+rVV10": 0.84, "RPBE": 0.4}, {"member": "4 atoms", "note": "Its own record lists doubts.", "r²SCAN+rVV10": 0.43, "RPBE": 0.21}], "agreement": {"margin": 0.05, "RPBE against r²SCAN+rVV10": {"on_each_member's_sign": {"agree": 3, "disagree": 0}, "on_each_pair's_order": {"agree": 3, "disagree": 0}, "mean_difference": -0.45, "mean_absolute_difference_as_percent_of_the_mean_size": 45.2, "mean_absolute_difference_in_changes_between_members_as_percent_of_their_mean_size": 36.4}}}, {"quantity": "binding of the last atom, against a lone adatom, in eV", "methods_and_checks": ["Slab DFT in our DFT code, on the lowest flat and heaped clusters that a search with learned potentials and DFT found. Each semilocal method relaxed those, and any hybrid's or VASP's values are single points. A positive binding is a gain. One that breaks or much stretches a bond of the slab counts as reacted, and is used only where no other was found, or where most clusters react. A cluster is heaped if an atom sits on top of others, or stands over 1.2 Å above one and clearly further from the slab, so an upright one counts. Any other is called flat, and can be tilted, puckered or even three-dimensional. Either may be a saddle. This method missed our own marks against measurements. In r²SCAN+rVV10, dimers' binding on metals had a median error of 47% (0.09 eV; always guessing the measured median gives 34%), too strong in 6 of 14, with the right sign in 10 of 11 changes over 0.1 eV. Lone atoms' binding, nearly all on metals, had a median error of 26% (0.53 eV; always guessing the measured median gives 15%), too strong in 21 of 26, with the right sign in 48 of 62 changes over 0.1 eV. Whether the flat cluster of six is the lower gave the observed wetting in 50 of 59 pairs, and wrongly said 'wets' in 9 and 'does not wet' in 0, while guessing that metals alone are wetted gets 50. No nitride, silica or passivated face was among these. The search can miss a form's lowest cluster, and the slab, its mesh or a sheet's cell can be too small. A search of twice the effort from another seed, on 25 random pairs whose surface mostly stays intact, ended over 0.1 eV lower for 8 of 129 structures and as much higher for 1 (by at most 1.2 eV, or 11% of that one's binding against free atoms). It found 6 forms that the first hadn't, and missed 3. With a denser mesh (and a metal one layer thicker) or a wider sheet, the binding per atom of 12 clusters of four against free atoms moved by at most 0.09 eV (2%). Heaped less flat moved by at most 0.11 eV (10% of its mean size), but for one case whose new search missed the lowest heap, by 2.0 eV."], "members": [{"member": "2 atoms", "r²SCAN+rVV10": 0.08, "RPBE": 0.03}, {"member": "3 atoms", "r²SCAN+rVV10": 0.17, "RPBE": 0.05}, {"member": "4 atoms", "note": "Its own record lists doubts.", "r²SCAN+rVV10": 0.15, "RPBE": 0.06}], "agreement": {"margin": 0.05, "RPBE against r²SCAN+rVV10": {"on_each_member's_sign": {"agree": 1, "disagree": 0, "too_close_to_tell": 2}, "on_each_pair's_order": {"agree": 0, "disagree": 0, "too_close_to_tell": 3}, "mean_difference": -0.0867, "mean_absolute_difference_as_percent_of_the_mean_size": 65.0, "mean_absolute_difference_in_changes_between_members_as_percent_of_their_mean_size": 77.8}}}, {"quantity": "energy per atom over the bulk metal, in eV", "methods_and_checks": ["Slab DFT in our DFT code, on the lowest flat and heaped clusters that a search with learned potentials and DFT found. Each semilocal method relaxed those, and any hybrid's or VASP's values are single points. A positive binding is a gain. One that breaks or much stretches a bond of the slab counts as reacted, and is used only where no other was found, or where most clusters react. A cluster is heaped if an atom sits on top of others, or stands over 1.2 Å above one and clearly further from the slab, so an upright one counts. Any other is called flat, and can be tilted, puckered or even three-dimensional. Either may be a saddle. This method missed our own marks against measurements. In r²SCAN+rVV10, dimers' binding on metals had a median error of 47% (0.09 eV; always guessing the measured median gives 34%), too strong in 6 of 14, with the right sign in 10 of 11 changes over 0.1 eV. Lone atoms' binding, nearly all on metals, had a median error of 26% (0.53 eV; always guessing the measured median gives 15%), too strong in 21 of 26, with the right sign in 48 of 62 changes over 0.1 eV. Whether the flat cluster of six is the lower gave the observed wetting in 50 of 59 pairs, and wrongly said 'wets' in 9 and 'does not wet' in 0, while guessing that metals alone are wetted gets 50. No nitride, silica or passivated face was among these. The search can miss a form's lowest cluster, and the slab, its mesh or a sheet's cell can be too small. A search of twice the effort from another seed, on 25 random pairs whose surface mostly stays intact, ended over 0.1 eV lower for 8 of 129 structures and as much higher for 1 (by at most 1.2 eV, or 11% of that one's binding against free atoms). It found 6 forms that the first hadn't, and missed 3. With a denser mesh (and a metal one layer thicker) or a wider sheet, the binding per atom of 12 clusters of four against free atoms moved by at most 0.09 eV (2%). Heaped less flat moved by at most 0.11 eV (10% of its mean size), but for one case whose new search missed the lowest heap, by 2.0 eV."], "members": [{"member": "2 atoms", "r²SCAN+rVV10": 0.13, "RPBE": -0.16}, {"member": "3 atoms", "r²SCAN+rVV10": 0.08, "RPBE": -0.17}, {"member": "4 atoms", "note": "Its own record lists doubts.", "r²SCAN+rVV10": 0.07, "RPBE": -0.18}], "agreement": {"margin": 0.04, "RPBE against r²SCAN+rVV10": {"on_each_member's_sign": {"agree": 0, "disagree": 3}, "on_each_pair's_order": {"agree": 0, "disagree": 0, "too_close_to_tell": 3}, "mean_difference": -0.263, "mean_absolute_difference_as_percent_of_the_mean_size": 282.1, "mean_absolute_difference_in_changes_between_members_as_percent_of_their_mean_size": null}}}]}